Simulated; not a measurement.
{"formula": "LaRhIr2B2", "space_group": "Cmmm", "property": "orbital make-up of the electronic states", "method": {"name": "r²SCAN, with Löwdin's projections of the states", "program": "our DFT code", "known_error": "In our tests on 61 crystals, our DFT code and VASP agreed within 0.05 eV on a centre and 1 point on a share nine times in ten, but another choice of orbitals often changes a share by 10 to 60% of itself, and typically moves a centre by 0.1 eV, or by 0.3 for an early metal's d and 0.7 for a metal's p."}, "notes": ["Our DFT code projects the states on free atoms' orbitals, made orthogonal by Löwdin's method, and our own script averages over energy, so counts and shares are approximate.", "A shell's centre is the mean energy of the middle 80% of its filled states, over all its element's atoms, and its marks are the means around their 10% and 90% points. Its count includes its share of the bonds, so a formally empty shell has one too.", "Energies are from the Fermi level, and states are counted down to −12 eV, or −17 for La 5d and B 2p. A shell may have gaps between its marks, so its centre is a mean and needn't be a level. Weight in a distant band can pull a mark far out, and the centre too.", "Densities of states are of both spins, and are converged to about 5%, except beside narrow peaks and in dips. Those at the Fermi level are averaged over about 0.1 eV, so beside a steep edge they take in its tail.", "The rest of the states lies in shells that aren't named, such as most elements' outer s, or in no orbital, as between the atoms. Most metals' empty p shells aren't projected on, so their neighbours' counts and shares take in part of that weight.", "The d shell of La is wide enough to take in part of the neighbours' states, so its weight in the filled states and at the Fermi level can be too high.", "The f shell of La is empty in the free atom, so its count is mixed in from other states, and its weight in the filled states and at the Fermi level depends much on the projection.", "These states are calculated without spin–orbit coupling, which would split Ir 5d."], "values": {"filled_shells": {"La 5d": {"electrons_per_atom": 2.1, "centre_eV": -3.47, "lower_mark_eV": -7.9, "upper_mark_eV": -0.8}, "La 4f": {"electrons_per_atom": 0.3, "centre_eV": -2.39, "lower_mark_eV": -5.2, "upper_mark_eV": -0.5}, "Rh 4d": {"electrons_per_atom": 8.1, "centre_eV": -3.21, "lower_mark_eV": -6.0, "upper_mark_eV": -1.4}, "Ir 5d": {"electrons_per_atom": 7.8, "centre_eV": -3.62, "lower_mark_eV": -6.7, "upper_mark_eV": -1.4}, "B 2p": {"electrons_per_atom": 2.5, "centre_eV": -4.61, "lower_mark_eV": -7.5, "upper_mark_eV": -1.3}}, "states_at_the_fermi_level_per_eV_per_atom": 0.36, "mean_states_per_eV_per_atom_in_ranges_from_the_fermi_level": {"−1.5 to 0 eV": 0.42, "−0.3 to 0 eV": 0.39, "0 to 0.3 eV": 0.36, "0 to 1.5 eV": 0.39}, "shares_at_the_fermi_level_percent": {"Ir 5d": 40, "Rh 4d": 19, "B 2p": 18, "La 5d": 9, "La 4f": 3, "the rest": 11}, "states_at_the_fermi_level_per_eV_per_atom_of_its_element": {"La 5d": 0.2, "La 4f": 0.061, "Rh 4d": 0.41, "Ir 5d": 0.43, "B 2p": 0.19}}, "structure": {"cell": {"a": 5.535, "b": 9.61, "c": 3.114}, "sites": [["La", "2a", 0, 0, 0], ["Rh", "2c", 0.5, 0, 0.5], ["Ir", "4f", 0.25, 0.25, 0.5], ["B", "4i", 0, 0.333, 0]], "relaxed_in": "r²SCAN", "starting_structure": "a guess, made by putting other elements into another crystal's structure, and relaxing or resizing it with learned potentials"}, "ground_state": {"method": "r²SCAN", "program": "our DFT code", "energy_above_hull_meV_per_atom": 44, "magnetic_order": "none"}, "notes_on_the_results": {"notes": ["Within 1.5 eV of the Fermi level the density of states, per eV and atom and averaged over about 0.1 eV, is highest (0.84) at the lower end of that range. Within 1.5 eV of the Fermi level it is lowest (0.27) at −0.70 eV."]}, "run_times": {"this_property": ["Our DFT code, r²SCAN single point with density of states (6 atoms, 704 k-points, 4,116-point k-mesh for the density of states): 14 s on 16 vCPUs (AMD EPYC)."]}}